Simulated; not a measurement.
{"material": "I4/mmm In(001) on Fm-3m GeTe(100)", "family": "metals on semiconductors and insulators", "design": {"substrate": "GeTe Fm-3m", "film": "In", "fit": 1}, "method": "One abrupt interface between two stoichiometric slabs in vacuum, at 0 K, with the film strained to the substrate. Each crystal was relaxed beforehand in r²SCAN+rVV10 in VASP. The learned potential PET-MAD ranked its faces and endings, and with D3 chose the arrangement, and but for a ferromagnet set the film's thinning and inner displacements and each slab's far face, which DFT holds as they are. r²SCAN+rVV10 in our DFT code (PAW, 480 eV, dipole correction) relaxed up to 6 Å on each side of the interface, and the same atoms of each slab alone, for up to three pairs of endings. The values are those of the pair with the highest work of separation less what its two cuts cost in the potential. Band edges are those of the unstrained bulk crystals in HSE06, plus any spin–orbit shift from r²SCAN in VASP, lined up by the atoms' potentials in each slab's middle, and followed to the interface along any field there.", "check_against_measurements": {"summary": "The barriers were compared with published measurements on 249 pairs, whatever face was measured and with a pair's two barriers related by its measured gap, and were 0.45 eV off for electrons and 0.53 for holes (root mean square), with the largest misses on wide gaps. Their differences between two substrates under one metal beat predicting none, though for electrons only narrowly without the gaps of over 5 eV, but those between two metals on one substrate didn't: they were 0.44 eV off against 0.38, though 70% of those measured at 0.2 eV or more had the right sign. The works were compared with those of 62 pairs, mostly from liquid drops on ceramics or glass and then raised by 28% (the median by which the solid metals' calculated surface energies exceed their liquids' measured surface tensions), and were 0.76 J/m² too high on average, most of all on nitrides, SiC and diamond, and their differences were worse than predicting none (1.04 against 0.54 J/m²). The dipole is unchecked. Where two metals' barriers were calculated to differ by 0.65 eV or more, the measured difference was typically a third of that, so a ranking of metals is the calculation's, and may not hold in real contacts. The 25 electron barriers that were calculated at 0.6 eV or less, with 1.5 eV or more for holes, were 0.5 eV too low on average. About a fifth of the library was added after this comparison: most of its magnets, ordered alloys and semimetals, every crystal of over 24 atoms, and those with Pr, Nd or a noble gas. Eleven electron barriers with those metals, seven of them Cr's, were then 0.77 eV off, or 0.43 without Cr on BN, which was 2.2 eV too low. Three more were stopped unfinished.", "properties": {"electron barrier": {"bar": "missed, with an error in a change of substrate of 0.63 eV, against a bar of 0.40 and 1.31 for predicting no change", "least_change_taken_as_resolved": "0.65 eV"}, "hole barrier": {"bar": "missed, with an error in a change of substrate of 0.80 eV, against a bar of 0.40 and 1.71 for predicting no change", "least_change_taken_as_resolved": "0.8 eV"}}, "failed": {"a barrier's change between two metals on one substrate": "an error of 0.44 eV, against a bar of 0.40 and 0.38 for predicting no change", "work of separation": "an error in a change of 1.04 J/m², against a bar of 0.45 and 0.54 for predicting no change"}}, "warnings": ["Spin–orbit coupling may close or invert GeTe's gap, which these edges don't allow for, so they may be out by a few tenths of an eV.", "Nothing tests whether the two crystals would react, or whether this interface could be grown. Other faces, endings or oxygen contents can give very different values."], "caution": "Some of these results are doubtful; see the notes after them.", "substrate": {"formula": "GeTe", "space_group": "Fm-3m", "face": "(100)", "cells_in_the_ending": 1, "outer_planes_before_relaxing": "GeTe, GeTe at 3.0 Å", "hse06_gap_eV": 0.28, "spin_orbit_coupling_included": true, "bare_ionisation_energy_eV": 4.32, "bare_electron_affinity_eV": 4.04}, "film": {"formula": "In", "space_group": "I4/mmm", "face": "(001)", "cells_in_the_ending": 1, "outer_planes_before_relaxing": "In, In at 2.4 Å", "bare_work_function_eV": 4.13}, "fit": "8 cells of In(001) on 5 of GeTe(100), with [1-10] along [01-3], in 88.3 Å² and 120 atoms; the film is strained by +0.5% and +0.5% in the plane and −0.9% along its normal", "values": {"electron_barrier_eV": 0.28, "hole_barrier_eV": -0.0, "work_of_separation_J_per_m2": 0.63, "shortest_distance_across_A": 2.87, "interface_dipole_eV": -0.19}, "standard_errors": {"electron_barrier_eV": 0.2, "hole_barrier_eV": 0.2}, "definitions": {"electron_barrier_eV": "The substrate's conduction edge less the Fermi level.", "hole_barrier_eV": "The Fermi level less the substrate's valence edge.", "work_of_separation_J_per_m2": "The energy to part the interface into two relaxed slabs, with the film still strained.", "shortest_distance_across_A": "The shortest distance between an atom of the substrate and one of the film.", "interface_dipole_eV": "How far joining raises the film's levels against the substrate's, from where a common vacuum level puts them.", "standard_errors": "Rough allowances for tied endings, a field in a slab or charge in r²SCAN's bands. They aren't statistical, and leave out the method's own error."}, "search": ["the learned potential PET-MAD, with D3's dispersion, relaxed 32 placings, and has a work of separation of 0.66 J/m² for this one", "GeTe ends, before relaxing and in one cell of its face, in GeTe, GeTe at 3.0 Å"], "other_endings": [], "bonding": "shortest distance across 2.87 Å (In–Ge, the film's atom first); contacts within 1.17 times their covalent radii and 0.7 Å of both atoms' shortest: In–Ge 4.5 per nm² at 2.87–2.92 Å, In–Te 4.5 per nm² at 3.09–3.11 Å", "structure": {"cell_A": [[4.204, 8.407, 0.0], [-8.407, 4.204, 0.0], [0.0, 0.0, 48.0]], "symbols": "Ge Te Ge Te Ge Te Ge Te Ge Te Ge Te Ge Te Ge Te Ge Te Ge Te Ge Te Ge Te Ge Te Ge Te Ge Te Ge Te Ge Te Ge Te Ge Te Ge Te Ge Te Ge Te Ge Te Ge Te Ge Te Ge Te Ge Te Ge Te Ge Te Ge Te Ge Te Ge Te Ge Te Ge Te Ge Te Ge Te Ge Te Ge Te Ge Te Ge Te In In In In In In In In In In In In In In In In In In In In In In In In In In In In In In In In In In In In In In In In", "substrate_atoms": 80, "positions_from_the_learned_potential_A": [[-2.1, 6.47, 7.62], [-4.2, 4.08, 7.45], [-4.21, 4.3, 10.28], [-2.1, 6.2, 10.4], [-2.1, 6.31, 13.43], [-4.2, 4.2, 13.43], [-4.2, 4.2, 16.4], [-2.1, 6.31, 16.4], [-2.1, 6.31, 19.37], [-4.2, 4.2, 19.37], [-4.2, 4.2, 22.34], [-2.1, 6.31, 22.34], [-2.1, 6.47, 25.31], [-4.2, 4.13, 25.37], [-4.21, 4.41, 28.18], [-2.09, 6.27, 28.23], [-2.1, 10.68, 7.62], [-4.2, 8.29, 7.45], [-4.21, 8.5, 10.28], [-2.1, 10.41, 10.4], [-2.1, 10.51, 13.43], [-4.2, 8.41, 13.43], [-4.2, 8.41, 16.4], [-2.1, 10.51, 16.4], [-2.1, 10.51, 19.37], [-4.2, 8.41, 19.37], [-4.2, 8.41, 22.34], [-2.1, 10.51, 22.34], [-2.12, 10.63, 25.33], [-4.2, 8.34, 25.32], [-4.23, 8.63, 28.4], [-2.11, 10.44, 28.26], [-6.3, 6.47, 7.62], [-4.2, 12.49, 7.45], [-0.0, 0.09, 10.28], [-6.3, 6.2, 10.4], [-6.31, 6.31, 13.43], [0.0, 0.0, 13.43], [0.0, 0.0, 16.4], [-6.31, 6.31, 16.4], [-6.31, 6.31, 19.37], [0.0, 0.0, 19.37], [0.0, 0.0, 22.34], [-6.31, 6.31, 22.34], [-6.32, 6.46, 25.31], [-4.2, 12.55, 25.33], [-0.01, 0.19, 28.35], [-6.32, 6.26, 28.24], [2.1, 6.47, 7.62], [0.0, 4.08, 7.45], [-0.0, 4.3, 10.28], [2.1, 6.2, 10.4], [2.1, 6.31, 13.43], [0.0, 4.2, 13.43], [0.0, 4.2, 16.4], [2.1, 6.31, 16.4], [2.1, 6.31, 19.37], [0.0, 4.2, 19.37], [0.0, 4.2, 22.34], [2.1, 6.31, 22.34], [2.11, 6.44, 25.35], [0.0, 4.14, 25.32], [0.03, 4.43, 28.35], [2.1, 6.27, 28.18], [-2.1, 2.27, 7.62], [0.0, 8.29, 7.45], [-0.0, 8.5, 10.28], [-2.1, 2.0, 10.4], [-2.1, 2.1, 13.43], [0.0, 8.41, 13.43], [0.0, 8.41, 16.4], [-2.1, 2.1, 16.4], [-2.1, 2.1, 19.37], [0.0, 8.41, 19.37], [0.0, 8.41, 22.34], [-2.1, 2.1, 22.34], [-2.08, 2.24, 25.33], [0.0, 8.34, 25.33], [0.01, 8.6, 28.31], [-2.09, 2.03, 28.25], [-4.17, 9.65, 40.55], [-2.07, 8.59, 38.21], [-4.17, 9.65, 35.88], [-2.06, 8.58, 33.36], [-4.4, 9.12, 31.21], [-6.27, 5.44, 40.55], [-4.17, 4.39, 38.21], [-6.28, 5.45, 35.88], [-4.15, 4.37, 33.67], [-6.04, 5.65, 31.29], [-3.12, 6.5, 40.55], [-1.02, 5.44, 38.21], [-3.12, 6.5, 35.88], [-0.98, 5.47, 33.65], [-2.88, 6.22, 31.25], [0.03, 7.55, 40.55], [2.13, 6.49, 38.21], [0.03, 7.55, 35.88], [2.1, 6.45, 33.29], [0.17, 7.85, 31.12], [-1.02, 10.7, 40.55], [1.08, 9.64, 38.21], [-1.02, 10.7, 35.88], [1.12, 9.56, 33.59], [-1.25, 10.92, 31.24], [-2.07, 3.34, 40.55], [0.03, 2.29, 38.21], [-2.07, 3.34, 35.88], [-0.02, 2.22, 33.37], [-2.35, 3.07, 31.21], [1.08, 4.39, 40.55], [-5.22, 7.54, 38.21], [1.08, 4.39, 35.88], [-5.29, 7.55, 33.69], [0.62, 4.44, 31.18], [3.18, 8.6, 40.55], [-3.12, 11.75, 38.21], [3.18, 8.6, 35.88], [-3.16, 11.66, 33.64], [3.59, 8.29, 31.15]], "relaxed_positions_A": [[-2.1, 6.47, 7.62], [-4.2, 4.08, 7.45], [-4.21, 4.3, 10.28], [-2.1, 6.2, 10.4], [-2.1, 6.31, 13.43], [-4.2, 4.2, 13.43], [-4.2, 4.2, 16.4], [-2.1, 6.31, 16.4], [-2.1, 6.31, 19.37], [-4.2, 4.2, 19.37], [-4.2, 4.2, 22.34], [-2.1, 6.31, 22.34], [-2.09, 6.47, 25.32], [-4.21, 4.17, 25.41], [-4.19, 4.41, 28.25], [-2.1, 6.3, 28.26], [-2.1, 10.68, 7.62], [-4.2, 8.29, 7.45], [-4.21, 8.5, 10.28], [-2.1, 10.41, 10.4], [-2.1, 10.51, 13.43], [-4.2, 8.41, 13.43], [-4.2, 8.41, 16.4], [-2.1, 10.51, 16.4], [-2.1, 10.51, 19.37], [-4.2, 8.41, 19.37], [-4.2, 8.41, 22.34], [-2.1, 10.51, 22.34], [-2.11, 10.63, 25.34], [-4.21, 8.38, 25.32], [-4.21, 8.63, 28.43], [-2.12, 10.47, 28.31], [-6.3, 6.47, 7.62], [-4.2, 12.49, 7.45], [-0.0, 0.09, 10.28], [-6.3, 6.2, 10.4], [-6.31, 6.31, 13.43], [0.0, 0.0, 13.43], [0.0, 0.0, 16.4], [-6.31, 6.31, 16.4], [-6.31, 6.31, 19.37], [0.0, 0.0, 19.37], [0.0, 0.0, 22.34], [-6.31, 6.31, 22.34], [-6.31, 6.46, 25.31], [-4.21, 12.57, 25.35], [0.0, 0.19, 28.37], [-6.33, 6.3, 28.28], [2.1, 6.47, 7.62], [0.0, 4.08, 7.45], [-0.0, 4.3, 10.28], [2.1, 6.2, 10.4], [2.1, 6.31, 13.43], [0.0, 4.2, 13.43], [0.0, 4.2, 16.4], [2.1, 6.31, 16.4], [2.1, 6.31, 19.37], [0.0, 4.2, 19.37], [0.0, 4.2, 22.34], [2.1, 6.31, 22.34], [2.11, 6.43, 25.39], [-0.0, 4.18, 25.33], [0.05, 4.41, 28.39], [2.1, 6.31, 28.24], [-2.1, 2.27, 7.62], [0.0, 8.29, 7.45], [-0.0, 8.5, 10.28], [-2.1, 2.0, 10.4], [-2.1, 2.1, 13.43], [0.0, 8.41, 13.43], [0.0, 8.41, 16.4], [-2.1, 2.1, 16.4], [-2.1, 2.1, 19.37], [0.0, 8.41, 19.37], [0.0, 8.41, 22.34], [-2.1, 2.1, 22.34], [-2.07, 2.24, 25.34], [-0.0, 8.38, 25.34], [0.01, 8.58, 28.35], [-2.09, 2.07, 28.3], [-4.15, 9.77, 40.64], [-2.05, 8.71, 38.3], [-4.15, 9.77, 35.97], [-2.05, 8.58, 33.37], [-4.43, 9.06, 31.26], [-6.25, 5.56, 40.64], [-4.15, 4.51, 38.3], [-6.25, 5.56, 35.97], [-4.16, 4.39, 33.73], [-5.99, 5.79, 31.31], [-3.1, 6.61, 40.64], [-1.0, 5.56, 38.3], [-3.1, 6.62, 35.97], [-0.95, 5.44, 33.78], [-2.77, 6.18, 31.27], [0.06, 7.67, 40.64], [2.16, 6.61, 38.3], [0.05, 7.67, 35.97], [2.11, 6.45, 33.39], [0.2, 7.86, 31.18], [-0.99, 10.82, 40.64], [1.11, 9.76, 38.3], [-1.0, 10.82, 35.97], [1.07, 9.55, 33.69], [-1.34, 11.01, 31.27], [-2.05, 3.46, 40.64], [0.06, 2.41, 38.3], [-2.05, 3.46, 35.97], [-0.04, 2.19, 33.37], [-2.4, 3.02, 31.24], [1.11, 4.51, 40.64], [-5.2, 7.66, 38.3], [1.11, 4.51, 35.97], [-5.23, 7.6, 33.83], [0.57, 4.48, 31.24], [3.21, 8.72, 40.64], [-3.1, 11.86, 38.3], [3.21, 8.72, 35.97], [-3.17, 11.73, 33.76], [3.63, 8.24, 31.2]], "largest_force_eV_per_A": 0.039}, "notes_on_the_results": {"known_limit": "Against measurements of liquid metals on crystals with a gap, this method's works of separation did worse than predicting no change. They are those of ideal, clean faces, and can be many times the measured ones, above all on diamond, SiC and nitrides. Our DFT code often warns that a k-mesh, which is shifted off Γ, lacks the crystal's symmetry. For 107 bulk crystals with that warning, the HSE06 gaps were within 0.1 eV of VASP's. Its effect on the slabs is untested. ", "warnings": ["The Fermi level has reached r²SCAN's own valence band, whose carriers hold it back, so the barriers are less sure. The edges are read just behind the relaxed atoms.", "A negative barrier's size isn't reliable, since the edges were corrected after the charge had settled, and the k-mesh misses the band's extremum. It means that there is little or no barrier, and that the other is about the gap."]}, "run_times": ["structure search with the learned potential PET-MAD and D3 (120 atoms): 125 s on 16 vCPUs (AMD EPYC).", "r²SCAN+rVV10 potentials and edges of a bulk crystal in our DFT code (2 atoms): 3 s on 16 vCPUs (AMD EPYC).", "HSE06 band edges of a bulk crystal in our DFT code (2 atoms): 5 s on 16 vCPUs (AMD EPYC).", "r²SCAN+rVV10 relaxation of a slab in our DFT code, 3 runs (40 to 120 atoms): 22 to 594 s each on 16 vCPUs (Intel Xeon).", "r²SCAN+rVV10 single point of a slab in our DFT code (120 atoms): 164 s on 60 vCPUs (AMD EPYC).", "r²SCAN+rVV10 single point of a slab in our DFT code, 2 runs (40 to 80 atoms): 16 to 112 s each on 16 vCPUs (AMD EPYC)."]}